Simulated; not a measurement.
{"formula": "SrInTaO5", "space_group": "C2/c", "property": "surface energy and band edges", "of": {"face": "(0 0 1)", "terminations": ["1.5 O (out of 2 O), with Ta at 0.56 Å beneath it as cut", "0.5 O (out of 2 O), with SrInO at 1.19 Å beneath it as cut"]}, "method": {"name": "r²SCAN on a slab", "program": "dft"}, "notes": ["The cut shares one plane's atoms unevenly between the two sides, and a face that ends in a whole plane can have very different values.", "The cut breaks 7.3 Sr–O (2.63 to 2.64 Å), 4.4 In–O (2.03 Å) and 4.4 Ta–O (1.97 to 1.98 Å) bonds per nm², for the two new faces together.", "The slab's two sides differ, so its energy and stress are their means, and any pair of numbers is in the order of the terminations.", "The slab is bare and stoichiometric. A learned potential (PET-OMat) chose its cut.", "The values leave out spin–orbit coupling.", "The remaining notes are on the crystal's structure and ground state.", "In a wide-gap oxide of Ti, V, Nb, Ta, Mo or W, the gap in r²SCAN is typically 0 to 15% below the measured edge of absorption, by our tests."], "caution": "Some of these results are doubtful; see the notes after them.", "values": {"mean_surface_energy_J_per_m2": null, "ionisation_energy_eV": null, "electron_affinity_eV": null}, "structure": {"cell": {"a": 7.091, "b": 9.601, "c": 7.678, "beta": 113.99}, "sites": [["Sr", "4e", 0, 0.3234, 0.25], ["In", "4e", 0, 0.6885, 0.25], ["Ta", "4a", 0, 0, 0], ["O", "4e", 0, 0.0516, 0.25], ["O", "8f", 0.0956, 0.196, 0.5801], ["O", "8f", 0.2068, 0.4515, 0.9198]], "relaxed_in": "r²SCAN", "starting_structure": "a guess, made by putting other elements into a known structure and scaling its cell", "slab": {"atoms": 96, "thickness_A": 21.0, "surface_cell": {"a": 7.09, "b": 9.6, "gamma": 90.0}}}, "ground_state": {"method": "r²SCAN", "program": "dft", "energy_above_hull_meV_per_atom": 105, "magnetic_order": "none"}, "notes_on_the_results": {"notes": ["As cut, the slab has an electric field inside, from a polar cut or from charge that passes between its sides, and it wasn't relaxed. Another termination of this face needn't have one. Such a field tilts a slab's levels, and makes its energy depend on its thickness. So its figures are unreliable, and none is given as a value."], "on_the_method": {"known_error": "None applies, since it gives no value."}}, "run_times": {"this_property": ["The learned potential PET-OMat, first guess at the structure, which DFT may not use (16 atoms): 19 s on 4 vCPUs (AMD EPYC).", "The learned potential PET-OMat, screening and relaxations of candidate slabs, 3 runs (at most 128 atoms): from 1.7 min (1 face) to 14 min (14 faces) on 16 vCPUs, summing to 19 min.", "r²SCAN relaxation in a fixed cell, 6 runs (cell with vacuum): from 27 s (32 atoms, 9 k-points, 7 steps) to 2.9 min (96 atoms, 6 k-points, 10 steps) on 16 vCPUs (Intel Xeon), summing to 9.4 min.", "r²SCAN single point, 11 runs: from 11 s (32 atoms, 36 k-points) to 9.5 min (96 atoms, 48 k-points, cell with vacuum) on 16 vCPUs (Intel Xeon), summing to 20 min.", "r²SCAN single point, 3 runs: from 24 s (16 atoms, 60 k-points) to 44 s (16 atoms, 78 k-points) on 4 vCPUs (Intel Xeon), summing to 1.8 min.", "r²SCAN single point with band energies, 3 runs (cell with vacuum): from 54 s (48 atoms, 12 k-points, bands at 29 k-points) to 4.5 min (96 atoms, 9 k-points, bands at 14 k-points) on 16 vCPUs (Intel Xeon), summing to 8.4 min.", "r²SCAN single point with band energies, 2 runs (16 atoms, bands at 1 k-point): 11 s (24 k-points) and 12 s (30 k-points) on 4 vCPUs (Intel Xeon).", "HSE06 single point with band energies (16 atoms, 24 k-points, bands at 1 k-point): 22 s on 16 vCPUs (Intel Xeon).", "HSE06 single point, 2 runs (cell with vacuum): 66 s (32 atoms, 6 k-points) and 3.4 min (96 atoms, 2 k-points) on 16 vCPUs (Intel Xeon).", "Together these used 17 vCPU-hours.", "These runs were for 4 cuts of its faces together."]}}